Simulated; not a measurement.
{"series": "Diffusion of Al along the Σ5 (210)[001] symmetric tilt boundary of metals", "what_changes": "the host", "about": "These values are gathered from the members' own records, and the series may have further members that aren't given here. A pair of members is compared in the methods that have both. The methods disagree on it if two put it in opposite orders, each by more than any stated margin, and it's otherwise too close to tell if one is within that margin. Signs are counted likewise. A percentage is null where the mean size is within the margin. Agreement between methods doesn't show that they're right.", "quantities": [{"quantity": "activation energy in the easiest direction, in eV", "methods_and_checks": ["r²SCAN forms and saddles in the DFT code, from a learned potential's search, with the other methods as single points on those structures, scaled to their own lattices. They're at 0 K, with one defect in a small periodic cell. Each activation energy counts from the lowest state in its own cell, so a boundary that binds the mover can have a higher one than the crystal and still carry more. H, B, C, N and O were made to travel only as interstitials. This sort missed its lab check, of activation energies in metals. Differences between guests in one metal were off by 0.41 eV, or 148% of their measured size. Differences between metals' self-diffusion were off by 0.50 eV, or 54% of their measured size. Most guests' measurements are of the triple product, which includes segregation, and were compared with the route's top over the guest in the perfect crystal. The median of three of our higher-energy boundaries stood for a polycrystal. Each was taken in its easiest direction, though a real polycrystal needs the harder ones too."], "members": [{"member": "Cu (fcc)", "r²SCAN": 0.9, "PBEsol": 0.88, "RPBE": 0.68}, {"member": "Mo (bcc)", "note": "For Al in place of Mo, with one Mo vacancy, at the boundary: in this narrow cell it can travel through its periodic image, by a closed row of displaced atoms or by leaving a part of itself behind, which is no lone defect's route. Such forms, and the hops whose proposed paths do so, were set aside. For Al in place of Mo, with one Mo vacancy, at the boundary: its highest hop along [001] moves 3 atoms at once, by 6.5 Å in all, in a cell only 7.0 Å wide, so its barrier may depend on that width. For Al as an interstitial, or on a site beside an interstitial Mo atom, at the boundary: in this narrow cell it can travel through its periodic image, by a closed row of displaced atoms or by leaving a part of itself behind, which is no lone defect's route. Such forms, and the hops whose proposed paths do so, were set aside. ", "r²SCAN": 2.78, "PBEsol": 2.74, "RPBE": 2.55}, {"member": "Rh (fcc)", "r²SCAN": 1.74, "PBEsol": 1.91, "RPBE": 1.6}, {"member": "W (bcc)", "note": "For Al in place of W, with one W vacancy, at the boundary: in this narrow cell it can travel through its periodic image, by a closed row of displaced atoms or by leaving a part of itself behind, which is no lone defect's route. Such forms, and the hops whose proposed paths do so, were set aside. For Al as an interstitial, or on a site beside an interstitial W atom, at the boundary: in this narrow cell it can travel through its periodic image, by a closed row of displaced atoms or by leaving a part of itself behind, which is no lone defect's route. Such forms, and the hops whose proposed paths do so, were set aside. For Al as an interstitial, or on a site beside an interstitial W atom, at the boundary: at its highest point along [001] the two sides have sheared by 0.5 Å, which one defect couldn't do to a wide boundary, so that barrier may depend on the cell's width. For Al as an interstitial, or on a site beside an interstitial W atom, at the boundary: its highest hop along [001] moves 3 atoms at once, by 5.9 Å in all, in a cell only 7.1 Å wide, so its barrier may depend on that width.", "r²SCAN": 3.36, "PBEsol": 3.46, "RPBE": 3.28}, {"member": "Ir (fcc)", "r²SCAN": 2.57, "PBEsol": 2.66, "RPBE": 2.35}], "agreement": {"margin": 0.05, "all methods": {"on_each_member's_sign": {"agree": 5, "disagree": 0}, "on_each_pair's_order": {"agree": 10, "disagree": 0}}, "PBEsol against r²SCAN": {"on_each_member's_sign": {"agree": 5, "disagree": 0}, "on_each_pair's_order": {"agree": 10, "disagree": 0}, "mean_difference": 0.06, "mean_absolute_difference_as_percent_of_the_mean_size": 3.7, "mean_absolute_difference_in_changes_between_members_as_percent_of_their_mean_size": 9.1}, "RPBE against r²SCAN": {"on_each_member's_sign": {"agree": 5, "disagree": 0}, "on_each_pair's_order": {"agree": 10, "disagree": 0}, "mean_difference": -0.178, "mean_absolute_difference_as_percent_of_the_mean_size": 7.8, "mean_absolute_difference_in_changes_between_members_as_percent_of_their_mean_size": 6.4}}}, {"quantity": "segregation energy of the lowest state, in eV (negative where it's bound)", "methods_and_checks": ["r²SCAN forms and saddles in the DFT code, from a learned potential's search, with the other methods as single points on those structures, scaled to their own lattices. They're at 0 K, with one defect in a small periodic cell. Each activation energy counts from the lowest state in its own cell, so a boundary that binds the mover can have a higher one than the crystal and still carry more. H, B, C, N and O were made to travel only as interstitials. This sort missed its lab check, of activation energies in metals. Differences between guests in one metal were off by 0.41 eV, or 148% of their measured size. Differences between metals' self-diffusion were off by 0.50 eV, or 54% of their measured size. Most guests' measurements are of the triple product, which includes segregation, and were compared with the route's top over the guest in the perfect crystal. The median of three of our higher-energy boundaries stood for a polycrystal. Each was taken in its easiest direction, though a real polycrystal needs the harder ones too."], "members": [{"member": "Cu (fcc)", "r²SCAN": -0.16, "PBEsol": -0.2, "RPBE": -0.09}, {"member": "Mo (bcc)", "note": "For Al in place of Mo, with one Mo vacancy, at the boundary: in this narrow cell it can travel through its periodic image, by a closed row of displaced atoms or by leaving a part of itself behind, which is no lone defect's route. Such forms, and the hops whose proposed paths do so, were set aside. For Al in place of Mo, with one Mo vacancy, at the boundary: its highest hop along [001] moves 3 atoms at once, by 6.5 Å in all, in a cell only 7.0 Å wide, so its barrier may depend on that width. For Al as an interstitial, or on a site beside an interstitial Mo atom, at the boundary: in this narrow cell it can travel through its periodic image, by a closed row of displaced atoms or by leaving a part of itself behind, which is no lone defect's route. Such forms, and the hops whose proposed paths do so, were set aside. ", "r²SCAN": -0.26, "PBEsol": -0.19, "RPBE": -0.25}, {"member": "Rh (fcc)", "r²SCAN": -0.28, "PBEsol": -0.35, "RPBE": -0.27}, {"member": "W (bcc)", "note": "For Al in place of W, with one W vacancy, at the boundary: in this narrow cell it can travel through its periodic image, by a closed row of displaced atoms or by leaving a part of itself behind, which is no lone defect's route. Such forms, and the hops whose proposed paths do so, were set aside. For Al as an interstitial, or on a site beside an interstitial W atom, at the boundary: in this narrow cell it can travel through its periodic image, by a closed row of displaced atoms or by leaving a part of itself behind, which is no lone defect's route. Such forms, and the hops whose proposed paths do so, were set aside. For Al as an interstitial, or on a site beside an interstitial W atom, at the boundary: at its highest point along [001] the two sides have sheared by 0.5 Å, which one defect couldn't do to a wide boundary, so that barrier may depend on the cell's width. For Al as an interstitial, or on a site beside an interstitial W atom, at the boundary: its highest hop along [001] moves 3 atoms at once, by 5.9 Å in all, in a cell only 7.1 Å wide, so its barrier may depend on that width.", "r²SCAN": -0.91, "PBEsol": -0.76, "RPBE": -0.82}, {"member": "Ir (fcc)", "r²SCAN": -0.41, "PBEsol": -0.47, "RPBE": -0.39}], "agreement": {"margin": 0.05, "all methods": {"on_each_member's_sign": {"agree": 5, "disagree": 0}, "on_each_pair's_order": {"agree": 8, "disagree": 0, "too_close_to_tell": 2}}, "PBEsol against r²SCAN": {"on_each_member's_sign": {"agree": 5, "disagree": 0}, "on_each_pair's_order": {"agree": 8, "disagree": 0, "too_close_to_tell": 2}, "mean_difference": 0.01, "mean_absolute_difference_as_percent_of_the_mean_size": 19.3, "mean_absolute_difference_in_changes_between_members_as_percent_of_their_mean_size": 34.5}, "RPBE against r²SCAN": {"on_each_member's_sign": {"agree": 5, "disagree": 0}, "on_each_pair's_order": {"agree": 9, "disagree": 0, "too_close_to_tell": 1}, "mean_difference": 0.04, "mean_absolute_difference_as_percent_of_the_mean_size": 9.9, "mean_absolute_difference_in_changes_between_members_as_percent_of_their_mean_size": 13.3}}}, {"quantity": "activation energy in the easiest direction less the perfect crystal's, in eV", "methods_and_checks": ["r²SCAN forms and saddles in the DFT code, from a learned potential's search, with the other methods as single points on those structures, scaled to their own lattices. They're at 0 K, with one defect in a small periodic cell. Each activation energy counts from the lowest state in its own cell, so a boundary that binds the mover can have a higher one than the crystal and still carry more. H, B, C, N and O were made to travel only as interstitials. This sort missed its lab check, of activation energies in metals. Differences between guests in one metal were off by 0.41 eV, or 148% of their measured size. Differences between metals' self-diffusion were off by 0.50 eV, or 54% of their measured size. Most guests' measurements are of the triple product, which includes segregation, and were compared with the route's top over the guest in the perfect crystal. The median of three of our higher-energy boundaries stood for a polycrystal. Each was taken in its easiest direction, though a real polycrystal needs the harder ones too."], "members": [{"member": "Cu (fcc)", "r²SCAN": -0.99, "PBEsol": -1.1, "RPBE": -0.96}, {"member": "Mo (bcc)", "note": "For Al in place of Mo, with one Mo vacancy, at the boundary: in this narrow cell it can travel through its periodic image, by a closed row of displaced atoms or by leaving a part of itself behind, which is no lone defect's route. Such forms, and the hops whose proposed paths do so, were set aside. For Al in place of Mo, with one Mo vacancy, at the boundary: its highest hop along [001] moves 3 atoms at once, by 6.5 Å in all, in a cell only 7.0 Å wide, so its barrier may depend on that width. For Al as an interstitial, or on a site beside an interstitial Mo atom, at the boundary: in this narrow cell it can travel through its periodic image, by a closed row of displaced atoms or by leaving a part of itself behind, which is no lone defect's route. Such forms, and the hops whose proposed paths do so, were set aside. ", "r²SCAN": -1.67, "PBEsol": -1.54, "RPBE": -1.43}, {"member": "Rh (fcc)", "r²SCAN": -1.73, "PBEsol": -1.9, "RPBE": -1.61}, {"member": "W (bcc)", "note": "For Al in place of W, with one W vacancy, at the boundary: in this narrow cell it can travel through its periodic image, by a closed row of displaced atoms or by leaving a part of itself behind, which is no lone defect's route. Such forms, and the hops whose proposed paths do so, were set aside. For Al as an interstitial, or on a site beside an interstitial W atom, at the boundary: in this narrow cell it can travel through its periodic image, by a closed row of displaced atoms or by leaving a part of itself behind, which is no lone defect's route. Such forms, and the hops whose proposed paths do so, were set aside. For Al as an interstitial, or on a site beside an interstitial W atom, at the boundary: at its highest point along [001] the two sides have sheared by 0.5 Å, which one defect couldn't do to a wide boundary, so that barrier may depend on the cell's width. For Al as an interstitial, or on a site beside an interstitial W atom, at the boundary: its highest hop along [001] moves 3 atoms at once, by 5.9 Å in all, in a cell only 7.1 Å wide, so its barrier may depend on that width.", "r²SCAN": -2.14, "PBEsol": -1.75, "RPBE": -1.65}, {"member": "Ir (fcc)", "r²SCAN": -1.53, "PBEsol": -1.79, "RPBE": -1.5}], "agreement": {"margin": 0.05, "all methods": {"on_each_member's_sign": {"agree": 5, "disagree": 0}, "on_each_pair's_order": {"agree": 7, "disagree": 2, "too_close_to_tell": 1}}, "PBEsol against r²SCAN": {"on_each_member's_sign": {"agree": 5, "disagree": 0}, "on_each_pair's_order": {"agree": 7, "disagree": 2, "too_close_to_tell": 1}, "mean_difference": -0.004, "mean_absolute_difference_as_percent_of_the_mean_size": 13.2, "mean_absolute_difference_in_changes_between_members_as_percent_of_their_mean_size": 64.0}, "RPBE against r²SCAN": {"on_each_member's_sign": {"agree": 5, "disagree": 0}, "on_each_pair's_order": {"agree": 8, "disagree": 1, "too_close_to_tell": 1}, "mean_difference": 0.182, "mean_absolute_difference_as_percent_of_the_mean_size": 11.3, "mean_absolute_difference_in_changes_between_members_as_percent_of_their_mean_size": 45.2}}}, {"quantity": "activation energy of that mover's dilute flux in the easiest direction less the perfect crystal's, in eV (with the segregation energy counted)", "methods_and_checks": ["r²SCAN forms and saddles in the DFT code, from a learned potential's search, with the other methods as single points on those structures, scaled to their own lattices. They're at 0 K, with one defect in a small periodic cell. Each activation energy counts from the lowest state in its own cell, so a boundary that binds the mover can have a higher one than the crystal and still carry more. H, B, C, N and O were made to travel only as interstitials. This sort missed its lab check, of activation energies in metals. Differences between guests in one metal were off by 0.41 eV, or 148% of their measured size. Differences between metals' self-diffusion were off by 0.50 eV, or 54% of their measured size. Most guests' measurements are of the triple product, which includes segregation, and were compared with the route's top over the guest in the perfect crystal. The median of three of our higher-energy boundaries stood for a polycrystal. Each was taken in its easiest direction, though a real polycrystal needs the harder ones too."], "members": [{"member": "Cu (fcc)", "r²SCAN": -1.15, "PBEsol": -1.3, "RPBE": -1.05}, {"member": "Mo (bcc)", "note": "For Al in place of Mo, with one Mo vacancy, at the boundary: in this narrow cell it can travel through its periodic image, by a closed row of displaced atoms or by leaving a part of itself behind, which is no lone defect's route. Such forms, and the hops whose proposed paths do so, were set aside. For Al in place of Mo, with one Mo vacancy, at the boundary: its highest hop along [001] moves 3 atoms at once, by 6.5 Å in all, in a cell only 7.0 Å wide, so its barrier may depend on that width. For Al as an interstitial, or on a site beside an interstitial Mo atom, at the boundary: in this narrow cell it can travel through its periodic image, by a closed row of displaced atoms or by leaving a part of itself behind, which is no lone defect's route. Such forms, and the hops whose proposed paths do so, were set aside. ", "r²SCAN": -1.93, "PBEsol": -1.73, "RPBE": -1.68}, {"member": "Rh (fcc)", "r²SCAN": -2.0, "PBEsol": -2.25, "RPBE": -1.88}, {"member": "W (bcc)", "note": "For Al in place of W, with one W vacancy, at the boundary: in this narrow cell it can travel through its periodic image, by a closed row of displaced atoms or by leaving a part of itself behind, which is no lone defect's route. Such forms, and the hops whose proposed paths do so, were set aside. For Al as an interstitial, or on a site beside an interstitial W atom, at the boundary: in this narrow cell it can travel through its periodic image, by a closed row of displaced atoms or by leaving a part of itself behind, which is no lone defect's route. Such forms, and the hops whose proposed paths do so, were set aside. For Al as an interstitial, or on a site beside an interstitial W atom, at the boundary: at its highest point along [001] the two sides have sheared by 0.5 Å, which one defect couldn't do to a wide boundary, so that barrier may depend on the cell's width. For Al as an interstitial, or on a site beside an interstitial W atom, at the boundary: its highest hop along [001] moves 3 atoms at once, by 5.9 Å in all, in a cell only 7.1 Å wide, so its barrier may depend on that width.", "r²SCAN": -3.05, "PBEsol": -2.52, "RPBE": -2.47}, {"member": "Ir (fcc)", "r²SCAN": -1.94, "PBEsol": -2.25, "RPBE": -1.89}], "agreement": {"margin": 0.05, "all methods": {"on_each_member's_sign": {"agree": 5, "disagree": 0}, "on_each_pair's_order": {"agree": 8, "disagree": 0, "too_close_to_tell": 2}}, "PBEsol against r²SCAN": {"on_each_member's_sign": {"agree": 5, "disagree": 0}, "on_each_pair's_order": {"agree": 8, "disagree": 0, "too_close_to_tell": 2}, "mean_difference": 0.004, "mean_absolute_difference_as_percent_of_the_mean_size": 14.3, "mean_absolute_difference_in_changes_between_members_as_percent_of_their_mean_size": 55.0}, "RPBE against r²SCAN": {"on_each_member's_sign": {"agree": 5, "disagree": 0}, "on_each_pair's_order": {"agree": 8, "disagree": 0, "too_close_to_tell": 2}, "mean_difference": 0.22, "mean_absolute_difference_as_percent_of_the_mean_size": 10.9, "mean_absolute_difference_in_changes_between_members_as_percent_of_their_mean_size": 31.3}}}]}